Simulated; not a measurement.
{"series": "Thermal ALD from Mo(C6H6)2 and Si2H6", "what_changes": "the film or its face", "about": "These values are gathered from the members' own records, and the series may have further members that aren't given here. A pair of members is compared in the methods that have both. The methods disagree on it if two put it in opposite orders, each by more than any stated margin, and it's otherwise too close to tell if one is within that margin. Signs are counted likewise. A percentage is null where the mean size is within the margin. Agreement between methods doesn't show that they're right.", "quantities": [{"quantity": "the lowest temperature at which one dose of the precursor by itself leaves a C atom a nm² in broken ligands, in K", "methods_and_checks": ["Our own mean-field simulations of thermal ALD on one face of the film, every 25 °C from 50 to 650 °C, with rate constants from plane-wave DFT: rev-vdW-DF2's structures and vibrations, and each functional's single points. Doses are 10 Pa of the precursor for 2 s and 100 Pa of each co-reactant for 10 s. optB88-vdW is close kin to rev-vdW-DF2, and RPBE has no dispersion, which can give a molecule a false barrier to landing. The model has only the film's own surface and buries free carbon only where a quantity says so, so it can miss the decomposition that ends a real window. It assumes that by-products never return, so that an uphill cycle can run, that a dose of Si or B limits itself, and that just one layer of a compound film can react in a cycle, and mixes freely. It also assumes that H and a co-reactant's own species don't crowd the precursor's, though in DFT's layers they do. Many windows rest on that, so a note gives rev-vdW-DF2's value with shared crowding where it differs. Each cycle has its own list of steps, whose choice can change a carbon-bearing precursor's growth hundreds of times, and decide whether there is any. A full layer can jam, since a step's products need their whole size in it, which can give a false lack of growth. Growth can be very sensitive to those sizes: making one residue 7% smaller cut one cycle's a hundredfold, and giving fragments that differ only in H their own sizes, in place of one, moved some onsets by over 200 K, in several functionals alike. Growth counts as the film's where it's near its composition, the precursor doesn't go on depositing with its residues, and no one foreign solid stays favoured, with over one atom a nm² of its foreign elements on the face, through all the doses (in unlimited growth, the precursor's) of the last cycle, or of most of the last ones where they swing. One usually is after some dose, so a real film may be impure. Growth doesn't count as self-limited where a longer dose of the precursor, or of a co-reactant with Al or Zn, was found to raise the deposit steeply, to several layers. All four functionals put every checked deposition from a halide, a carbonyl or RuO4 too far uphill, by about half of its enthalpy's mean size, so a lack of growth, or etching, may be false even where they agree. This model missed our pass mark against published processes (70% of each outcome right, and temperatures within 50 K, better than guessing their median and 75% in order). So did an earlier version, whose cases guided its changes. It ran at its own doses, on flat faces, and is fitted to no case, but wasn't built blind to any. Growth counted, self-limited or not, at any temperature that the paper tried, unless one foreign solid stayed favoured. The figures are rev-vdW-DF2's. Its new cases are too few for a pass. Of 6 processes that grew the metal, it grew it in 3, but all of those are just old cases with one more dose. In 6 that grew an oxide or a nitride, it grew no metal, but nothing else either. For 7 precursors, its temperatures of decomposition were a mean 219 K from the published ones (42% of the absolute temperature; +162 K with its sign), or 120 K (23%; +40 K) if their carbon can become graphite, against 85 K for guessing their median. Many of the published ones are only upper bounds, and one is disputed. On the old cases, which are no test of the changes, it grew the metal in 19 of the 24 that did (RPBE in 4, and rev-vdW-DF2 in 2 if every adsorbate crowds every other), and wrongly in 3 of the 11 that didn't. It was off by 78 K (16%; +58 K) in 18 lowest reported temperatures of growth, against 47 K for guessing, and by 267 K (50%; +255 K) in 8 of decomposition, or 126 K (24%; +37 K) with graphite, against 86 K. Temperatures outside 50 to 650 °C count as those ends, and without graphite 9 of the 15 precursors didn't decompose below 650 °C. Most of the processes that grew the metal burn the ligands of Ru, Rh or Ir, and none confirms the model's growth from a chloride, or of a silicide or an aluminide. The model also missed our pass mark on published processes for Co, Cu, Ni, Pt, W and four nitrides, with no silicide or aluminide among them. They were listed beforehand, but the model was then changed after runs on closely related cycles, and a few weren't calculated. In rev-vdW-DF2 it grew the metal in 13 of 15 that did (7 if every adsorbate crowds every other, and 4 in RPBE), though two of those were only a Cu precursor's own decomposition. The count stayed at 13 until more of nitrogen's steps were added, which made it 14, but that came after these results had been seen, so the gain is no test. It grew the metal in just 2 of 12 more that had been set aside as poorer tests. It grew a conducting nitride in 2 of 10 that did, and only from 450 °C. Of 28 that gave an oxide, another nitride or nothing, it wrongly grew the conductor in 11 (4 with that crowding), and nothing in 14. With O₂ or O₃ as the only co-reactant, all 12 processes of Co, Cu, Ni and W really gave oxides, but it gave the metal in 7. It was off by a mean 122 K (23% of the absolute temperature; +89 K with its sign) in 11 lowest reported temperatures of growth, most of all on the nitrides, against 79 K for guessing their median. In 11 temperatures of decomposition, many only bounds and none on Cu or Ni, it was off by 264 K (51%; +264 K), or 135 K (26%; +84 K) with graphite, against 66 K. Those figures count as 650 °C the 2 that didn't grow below that, and the 7 that didn't decompose (1 with graphite)."], "members": [{"member": "Mo₃Si(110)", "note": "None up to 923 K in RPBE. Perhaps lower in rev-vdW-DF2, r²SCAN+rVV10 and optB88-vdW. The precursor's carbon has no sink in the model's main runs, so any that stays shuts the face, and limits the growth by assumption. A lack of deposition by the precursor alone, or a window's upper end, is therefore no sign that it's stable. In the other limit, if its carbon can also become graphite with no barrier, which may be too easy, the precursor alone first goes on depositing at 300 °C in rev-vdW-DF2. Only bare C atoms and chains become graphite, so any other fragments can jam the face, and delay that by over 100 K.", "rev-vdW-DF2": 323.0, "r²SCAN+rVV10": 323.0, "optB88-vdW": 323.0}, {"member": "Mo₅Si₃(110)", "note": "None up to 923 K in RPBE. Perhaps lower in rev-vdW-DF2, r²SCAN+rVV10 and optB88-vdW. The precursor's carbon has no sink in the model's main runs, so any that stays shuts the face, and limits the growth by assumption. A lack of deposition by the precursor alone, or a window's upper end, is therefore no sign that it's stable. In the other limit, if its carbon can also become graphite with no barrier, which may be too easy, the precursor alone first goes on depositing at 500 °C in rev-vdW-DF2. Only bare C atoms and chains become graphite, so any other fragments can jam the face, and delay that by over 100 K.", "rev-vdW-DF2": 323.0, "r²SCAN+rVV10": 323.0, "optB88-vdW": 323.0}, {"member": "hexagonal MoSi₂(10-11)", "note": "None up to 923 K in RPBE. The precursor's carbon has no sink in the model's main runs, so any that stays shuts the face, and limits the growth by assumption. A lack of deposition by the precursor alone, or a window's upper end, is therefore no sign that it's stable. In the other limit, if its carbon can also become graphite with no barrier, which may be too easy, the precursor alone first goes on depositing at 525 °C in rev-vdW-DF2. Only bare C atoms and chains become graphite, so any other fragments can jam the face, and delay that by over 100 K.", "rev-vdW-DF2": 373.0, "r²SCAN+rVV10": 423.0, "optB88-vdW": 598.0}, {"member": "tetragonal MoSi₂(110)", "note": "None up to 923 K in RPBE. Perhaps lower in rev-vdW-DF2, r²SCAN+rVV10 and optB88-vdW. The precursor's carbon has no sink in the model's main runs, so any that stays shuts the face, and limits the growth by assumption. A lack of deposition by the precursor alone, or a window's upper end, is therefore no sign that it's stable. In the other limit, if its carbon can also become graphite with no barrier, which may be too easy, the precursor alone first goes on depositing at 475 °C in rev-vdW-DF2. Only bare C atoms and chains become graphite, so any other fragments can jam the face, and delay that by over 100 K.", "rev-vdW-DF2": 323.0, "r²SCAN+rVV10": 323.0, "optB88-vdW": 323.0}, {"member": "tetragonal MoSi₂(112)", "note": "None up to 923 K in RPBE. Perhaps lower in rev-vdW-DF2, r²SCAN+rVV10 and optB88-vdW. Any metal from the precursor by itself grows at this compound face's rates, though it would soon cover the face, so such growth may be false. The precursor's carbon has no sink in the model's main runs, so any that stays shuts the face, and limits the growth by assumption. A lack of deposition by the precursor alone, or a window's upper end, is therefore no sign that it's stable. In the other limit, if its carbon can also become graphite with no barrier, which may be too easy, the precursor alone still stops up to 650 °C in rev-vdW-DF2. Other residues, or fragments that don't reach bare C, can still shut the face, so that is no sign of stability either.", "rev-vdW-DF2": 323.0, "r²SCAN+rVV10": 323.0, "optB88-vdW": 323.0}], "agreement": {"margin": 25.0, "all methods": {"on_each_member's_sign": {"agree": 5, "disagree": 0}, "on_each_pair's_order": {"agree": 4, "disagree": 0, "too_close_to_tell": 6}}, "r²SCAN+rVV10 against rev-vdW-DF2": {"on_each_member's_sign": {"agree": 5, "disagree": 0}, "on_each_pair's_order": {"agree": 4, "disagree": 0, "too_close_to_tell": 6}, "mean_difference": 10.0, "mean_absolute_difference_as_percent_of_the_mean_size": 3.0, "mean_absolute_difference_in_changes_between_members_as_percent_of_their_mean_size": null}, "optB88-vdW against rev-vdW-DF2": {"on_each_member's_sign": {"agree": 5, "disagree": 0}, "on_each_pair's_order": {"agree": 4, "disagree": 0, "too_close_to_tell": 6}, "mean_difference": 45.0, "mean_absolute_difference_as_percent_of_the_mean_size": 13.5, "mean_absolute_difference_in_changes_between_members_as_percent_of_their_mean_size": null}}}, {"quantity": "the lowest temperature at which the precursor by itself goes on depositing if its carbon can also become graphite with no barrier, in K", "methods_and_checks": ["Our own mean-field simulations of thermal ALD on one face of the film, every 25 °C from 50 to 650 °C, with rate constants from plane-wave DFT: rev-vdW-DF2's structures and vibrations, and each functional's single points. Doses are 10 Pa of the precursor for 2 s and 100 Pa of each co-reactant for 10 s. optB88-vdW is close kin to rev-vdW-DF2, and RPBE has no dispersion, which can give a molecule a false barrier to landing. The model has only the film's own surface and buries free carbon only where a quantity says so, so it can miss the decomposition that ends a real window. It assumes that by-products never return, so that an uphill cycle can run, that a dose of Si or B limits itself, and that just one layer of a compound film can react in a cycle, and mixes freely. It also assumes that H and a co-reactant's own species don't crowd the precursor's, though in DFT's layers they do. Many windows rest on that, so a note gives rev-vdW-DF2's value with shared crowding where it differs. Each cycle has its own list of steps, whose choice can change a carbon-bearing precursor's growth hundreds of times, and decide whether there is any. A full layer can jam, since a step's products need their whole size in it, which can give a false lack of growth. Growth can be very sensitive to those sizes: making one residue 7% smaller cut one cycle's a hundredfold, and giving fragments that differ only in H their own sizes, in place of one, moved some onsets by over 200 K, in several functionals alike. Growth counts as the film's where it's near its composition, the precursor doesn't go on depositing with its residues, and no one foreign solid stays favoured, with over one atom a nm² of its foreign elements on the face, through all the doses (in unlimited growth, the precursor's) of the last cycle, or of most of the last ones where they swing. One usually is after some dose, so a real film may be impure. Growth doesn't count as self-limited where a longer dose of the precursor, or of a co-reactant with Al or Zn, was found to raise the deposit steeply, to several layers. All four functionals put every checked deposition from a halide, a carbonyl or RuO4 too far uphill, by about half of its enthalpy's mean size, so a lack of growth, or etching, may be false even where they agree. This model missed our pass mark against published processes (70% of each outcome right, and temperatures within 50 K, better than guessing their median and 75% in order). So did an earlier version, whose cases guided its changes. It ran at its own doses, on flat faces, and is fitted to no case, but wasn't built blind to any. Growth counted, self-limited or not, at any temperature that the paper tried, unless one foreign solid stayed favoured. The figures are rev-vdW-DF2's. Its new cases are too few for a pass. Of 6 processes that grew the metal, it grew it in 3, but all of those are just old cases with one more dose. In 6 that grew an oxide or a nitride, it grew no metal, but nothing else either. For 7 precursors, its temperatures of decomposition were a mean 219 K from the published ones (42% of the absolute temperature; +162 K with its sign), or 120 K (23%; +40 K) if their carbon can become graphite, against 85 K for guessing their median. Many of the published ones are only upper bounds, and one is disputed. On the old cases, which are no test of the changes, it grew the metal in 19 of the 24 that did (RPBE in 4, and rev-vdW-DF2 in 2 if every adsorbate crowds every other), and wrongly in 3 of the 11 that didn't. It was off by 78 K (16%; +58 K) in 18 lowest reported temperatures of growth, against 47 K for guessing, and by 267 K (50%; +255 K) in 8 of decomposition, or 126 K (24%; +37 K) with graphite, against 86 K. Temperatures outside 50 to 650 °C count as those ends, and without graphite 9 of the 15 precursors didn't decompose below 650 °C. Most of the processes that grew the metal burn the ligands of Ru, Rh or Ir, and none confirms the model's growth from a chloride, or of a silicide or an aluminide. The model also missed our pass mark on published processes for Co, Cu, Ni, Pt, W and four nitrides, with no silicide or aluminide among them. They were listed beforehand, but the model was then changed after runs on closely related cycles, and a few weren't calculated. In rev-vdW-DF2 it grew the metal in 13 of 15 that did (7 if every adsorbate crowds every other, and 4 in RPBE), though two of those were only a Cu precursor's own decomposition. The count stayed at 13 until more of nitrogen's steps were added, which made it 14, but that came after these results had been seen, so the gain is no test. It grew the metal in just 2 of 12 more that had been set aside as poorer tests. It grew a conducting nitride in 2 of 10 that did, and only from 450 °C. Of 28 that gave an oxide, another nitride or nothing, it wrongly grew the conductor in 11 (4 with that crowding), and nothing in 14. With O₂ or O₃ as the only co-reactant, all 12 processes of Co, Cu, Ni and W really gave oxides, but it gave the metal in 7. It was off by a mean 122 K (23% of the absolute temperature; +89 K with its sign) in 11 lowest reported temperatures of growth, most of all on the nitrides, against 79 K for guessing their median. In 11 temperatures of decomposition, many only bounds and none on Cu or Ni, it was off by 264 K (51%; +264 K), or 135 K (26%; +84 K) with graphite, against 66 K. Those figures count as 650 °C the 2 that didn't grow below that, and the 7 that didn't decompose (1 with graphite)."], "members": [{"member": "Mo₃Si(110)", "note": "No temperature can be given in RPBE. The precursor's carbon has no sink in the model's main runs, so any that stays shuts the face, and limits the growth by assumption. A lack of deposition by the precursor alone, or a window's upper end, is therefore no sign that it's stable. In the other limit, if its carbon can also become graphite with no barrier, which may be too easy, the precursor alone first goes on depositing at 300 °C in rev-vdW-DF2. Only bare C atoms and chains become graphite, so any other fragments can jam the face, and delay that by over 100 K.", "rev-vdW-DF2": 573.0, "r²SCAN+rVV10": 598.0, "optB88-vdW": 598.0}, {"member": "Mo₅Si₃(110)", "note": "No temperature can be given in RPBE. The precursor's carbon has no sink in the model's main runs, so any that stays shuts the face, and limits the growth by assumption. A lack of deposition by the precursor alone, or a window's upper end, is therefore no sign that it's stable. In the other limit, if its carbon can also become graphite with no barrier, which may be too easy, the precursor alone first goes on depositing at 500 °C in rev-vdW-DF2. Only bare C atoms and chains become graphite, so any other fragments can jam the face, and delay that by over 100 K.", "rev-vdW-DF2": 773.0, "r²SCAN+rVV10": 823.0, "optB88-vdW": 773.0}, {"member": "hexagonal MoSi₂(10-11)", "note": "No temperature can be given in RPBE. The precursor's carbon has no sink in the model's main runs, so any that stays shuts the face, and limits the growth by assumption. A lack of deposition by the precursor alone, or a window's upper end, is therefore no sign that it's stable. In the other limit, if its carbon can also become graphite with no barrier, which may be too easy, the precursor alone first goes on depositing at 525 °C in rev-vdW-DF2. Only bare C atoms and chains become graphite, so any other fragments can jam the face, and delay that by over 100 K.", "rev-vdW-DF2": 798.0, "r²SCAN+rVV10": 848.0, "optB88-vdW": 823.0}, {"member": "tetragonal MoSi₂(110)", "note": "No temperature can be given in RPBE. With shared crowding, 723 K. The precursor's carbon has no sink in the model's main runs, so any that stays shuts the face, and limits the growth by assumption. A lack of deposition by the precursor alone, or a window's upper end, is therefore no sign that it's stable. In the other limit, if its carbon can also become graphite with no barrier, which may be too easy, the precursor alone first goes on depositing at 475 °C in rev-vdW-DF2. Only bare C atoms and chains become graphite, so any other fragments can jam the face, and delay that by over 100 K.", "rev-vdW-DF2": 748.0, "r²SCAN+rVV10": 823.0, "optB88-vdW": 748.0}, {"member": "tetragonal MoSi₂(112)", "note": "No temperature can be given in rev-vdW-DF2, r²SCAN+rVV10 and RPBE. With shared crowding, 923 K. Any metal from the precursor by itself grows at this compound face's rates, though it would soon cover the face, so such growth may be false. The precursor's carbon has no sink in the model's main runs, so any that stays shuts the face, and limits the growth by assumption. A lack of deposition by the precursor alone, or a window's upper end, is therefore no sign that it's stable. In the other limit, if its carbon can also become graphite with no barrier, which may be too easy, the precursor alone still stops up to 650 °C in rev-vdW-DF2. Other residues, or fragments that don't reach bare C, can still shut the face, so that is no sign of stability either.", "optB88-vdW": 923.0}], "agreement": {"margin": 25.0, "all methods": {"on_each_member's_sign": {"agree": 4, "disagree": 0}, "on_each_pair's_order": {"agree": 3, "disagree": 0, "too_close_to_tell": 3}}, "rev-vdW-DF2 against optB88-vdW": {"on_each_member's_sign": {"agree": 4, "disagree": 0}, "on_each_pair's_order": {"agree": 4, "disagree": 0, "too_close_to_tell": 2}, "mean_difference": -12.5, "mean_absolute_difference_as_percent_of_the_mean_size": 1.7, "mean_absolute_difference_in_changes_between_members_as_percent_of_their_mean_size": 14.3}, "r²SCAN+rVV10 against optB88-vdW": {"on_each_member's_sign": {"agree": 4, "disagree": 0}, "on_each_pair's_order": {"agree": 3, "disagree": 0, "too_close_to_tell": 3}, "mean_difference": 37.5, "mean_absolute_difference_as_percent_of_the_mean_size": 5.1, "mean_absolute_difference_in_changes_between_members_as_percent_of_their_mean_size": 35.7}}}, {"quantity": "the width of the film's window of self-limited growth up to 400 °C, in K (25 for each temperature in it)", "methods_and_checks": ["Our own mean-field simulations of thermal ALD on one face of the film, every 25 °C from 50 to 650 °C, with rate constants from plane-wave DFT: rev-vdW-DF2's structures and vibrations, and each functional's single points. Doses are 10 Pa of the precursor for 2 s and 100 Pa of each co-reactant for 10 s. optB88-vdW is close kin to rev-vdW-DF2, and RPBE has no dispersion, which can give a molecule a false barrier to landing. The model has only the film's own surface and buries free carbon only where a quantity says so, so it can miss the decomposition that ends a real window. It assumes that by-products never return, so that an uphill cycle can run, that a dose of Si or B limits itself, and that just one layer of a compound film can react in a cycle, and mixes freely. It also assumes that H and a co-reactant's own species don't crowd the precursor's, though in DFT's layers they do. Many windows rest on that, so a note gives rev-vdW-DF2's value with shared crowding where it differs. Each cycle has its own list of steps, whose choice can change a carbon-bearing precursor's growth hundreds of times, and decide whether there is any. A full layer can jam, since a step's products need their whole size in it, which can give a false lack of growth. Growth can be very sensitive to those sizes: making one residue 7% smaller cut one cycle's a hundredfold, and giving fragments that differ only in H their own sizes, in place of one, moved some onsets by over 200 K, in several functionals alike. Growth counts as the film's where it's near its composition, the precursor doesn't go on depositing with its residues, and no one foreign solid stays favoured, with over one atom a nm² of its foreign elements on the face, through all the doses (in unlimited growth, the precursor's) of the last cycle, or of most of the last ones where they swing. One usually is after some dose, so a real film may be impure. Growth doesn't count as self-limited where a longer dose of the precursor, or of a co-reactant with Al or Zn, was found to raise the deposit steeply, to several layers. All four functionals put every checked deposition from a halide, a carbonyl or RuO4 too far uphill, by about half of its enthalpy's mean size, so a lack of growth, or etching, may be false even where they agree. This model missed our pass mark against published processes (70% of each outcome right, and temperatures within 50 K, better than guessing their median and 75% in order). So did an earlier version, whose cases guided its changes. It ran at its own doses, on flat faces, and is fitted to no case, but wasn't built blind to any. Growth counted, self-limited or not, at any temperature that the paper tried, unless one foreign solid stayed favoured. The figures are rev-vdW-DF2's. Its new cases are too few for a pass. Of 6 processes that grew the metal, it grew it in 3, but all of those are just old cases with one more dose. In 6 that grew an oxide or a nitride, it grew no metal, but nothing else either. For 7 precursors, its temperatures of decomposition were a mean 219 K from the published ones (42% of the absolute temperature; +162 K with its sign), or 120 K (23%; +40 K) if their carbon can become graphite, against 85 K for guessing their median. Many of the published ones are only upper bounds, and one is disputed. On the old cases, which are no test of the changes, it grew the metal in 19 of the 24 that did (RPBE in 4, and rev-vdW-DF2 in 2 if every adsorbate crowds every other), and wrongly in 3 of the 11 that didn't. It was off by 78 K (16%; +58 K) in 18 lowest reported temperatures of growth, against 47 K for guessing, and by 267 K (50%; +255 K) in 8 of decomposition, or 126 K (24%; +37 K) with graphite, against 86 K. Temperatures outside 50 to 650 °C count as those ends, and without graphite 9 of the 15 precursors didn't decompose below 650 °C. Most of the processes that grew the metal burn the ligands of Ru, Rh or Ir, and none confirms the model's growth from a chloride, or of a silicide or an aluminide. The model also missed our pass mark on published processes for Co, Cu, Ni, Pt, W and four nitrides, with no silicide or aluminide among them. They were listed beforehand, but the model was then changed after runs on closely related cycles, and a few weren't calculated. In rev-vdW-DF2 it grew the metal in 13 of 15 that did (7 if every adsorbate crowds every other, and 4 in RPBE), though two of those were only a Cu precursor's own decomposition. The count stayed at 13 until more of nitrogen's steps were added, which made it 14, but that came after these results had been seen, so the gain is no test. It grew the metal in just 2 of 12 more that had been set aside as poorer tests. It grew a conducting nitride in 2 of 10 that did, and only from 450 °C. Of 28 that gave an oxide, another nitride or nothing, it wrongly grew the conductor in 11 (4 with that crowding), and nothing in 14. With O₂ or O₃ as the only co-reactant, all 12 processes of Co, Cu, Ni and W really gave oxides, but it gave the metal in 7. It was off by a mean 122 K (23% of the absolute temperature; +89 K with its sign) in 11 lowest reported temperatures of growth, most of all on the nitrides, against 79 K for guessing their median. In 11 temperatures of decomposition, many only bounds and none on Cu or Ni, it was off by 264 K (51%; +264 K), or 135 K (26%; +84 K) with graphite, against 66 K. Those figures count as 650 °C the 2 that didn't grow below that, and the 7 that didn't decompose (1 with graphite)."], "members": [{"member": "Mo₃Si(110)", "note": "The precursor's carbon has no sink in the model's main runs, so any that stays shuts the face, and limits the growth by assumption. A lack of deposition by the precursor alone, or a window's upper end, is therefore no sign that it's stable. In the other limit, if its carbon can also become graphite with no barrier, which may be too easy, the precursor alone first goes on depositing at 300 °C in rev-vdW-DF2. Only bare C atoms and chains become graphite, so any other fragments can jam the face, and delay that by over 100 K. ", "rev-vdW-DF2": 0.0, "r²SCAN+rVV10": 0.0, "optB88-vdW": 0.0, "RPBE": 0.0}, {"member": "Mo₅Si₃(110)", "note": "The precursor's carbon has no sink in the model's main runs, so any that stays shuts the face, and limits the growth by assumption. A lack of deposition by the precursor alone, or a window's upper end, is therefore no sign that it's stable. In the other limit, if its carbon can also become graphite with no barrier, which may be too easy, the precursor alone first goes on depositing at 500 °C in rev-vdW-DF2. Only bare C atoms and chains become graphite, so any other fragments can jam the face, and delay that by over 100 K. ", "rev-vdW-DF2": 0.0, "r²SCAN+rVV10": 0.0, "optB88-vdW": 0.0, "RPBE": 0.0}, {"member": "hexagonal MoSi₂(10-11)", "note": "The precursor's carbon has no sink in the model's main runs, so any that stays shuts the face, and limits the growth by assumption. A lack of deposition by the precursor alone, or a window's upper end, is therefore no sign that it's stable. In the other limit, if its carbon can also become graphite with no barrier, which may be too easy, the precursor alone first goes on depositing at 525 °C in rev-vdW-DF2. Only bare C atoms and chains become graphite, so any other fragments can jam the face, and delay that by over 100 K. ", "rev-vdW-DF2": 0.0, "r²SCAN+rVV10": 0.0, "optB88-vdW": 0.0, "RPBE": 0.0}, {"member": "tetragonal MoSi₂(110)", "note": "The precursor's carbon has no sink in the model's main runs, so any that stays shuts the face, and limits the growth by assumption. A lack of deposition by the precursor alone, or a window's upper end, is therefore no sign that it's stable. In the other limit, if its carbon can also become graphite with no barrier, which may be too easy, the precursor alone first goes on depositing at 475 °C in rev-vdW-DF2. Only bare C atoms and chains become graphite, so any other fragments can jam the face, and delay that by over 100 K.", "rev-vdW-DF2": 0.0, "r²SCAN+rVV10": 0.0, "optB88-vdW": 0.0, "RPBE": 0.0}, {"member": "tetragonal MoSi₂(112)", "note": "With shared crowding, 0 K. At 400 °C rev-vdW-DF2 favours solid C after Mo(C6H6)2, by 0.57 eV an atom. The model keeps such atoms on top, for another dose to remove, so a real film may be less pure, or that solid. Any metal from the precursor by itself grows at this compound face's rates, though it would soon cover the face, so such growth may be false. The precursor's carbon has no sink in the model's main runs, so any that stays shuts the face, and limits the growth by assumption. A lack of deposition by the precursor alone, or a window's upper end, is therefore no sign that it's stable. In the other limit, if its carbon can also become graphite with no barrier, which may be too easy, the precursor alone still stops up to 650 °C in rev-vdW-DF2. Other residues, or fragments that don't reach bare C, can still shut the face, so that is no sign of stability either. Near or below the simulated amounts of Si*, DFT's layers rebuild the face or react, so their saturation is unsure, and a real face may go on reacting.", "rev-vdW-DF2": 50.0, "r²SCAN+rVV10": 0.0, "optB88-vdW": 50.0, "RPBE": 0.0}], "agreement": {"margin": 25.0, "all methods but RPBE": {"on_each_member's_sign": {"agree": 0, "disagree": 0, "too_close_to_tell": 5}, "on_each_pair's_order": {"agree": 0, "disagree": 0, "too_close_to_tell": 10}}, "all methods": {"on_each_member's_sign": {"agree": 0, "disagree": 0, "too_close_to_tell": 5}, "on_each_pair's_order": {"agree": 0, "disagree": 0, "too_close_to_tell": 10}}, "r²SCAN+rVV10 against rev-vdW-DF2": {"on_each_member's_sign": {"agree": 0, "disagree": 0, "too_close_to_tell": 5}, "on_each_pair's_order": {"agree": 0, "disagree": 0, "too_close_to_tell": 10}, "mean_difference": -10.0, "mean_absolute_difference_as_percent_of_the_mean_size": null, "mean_absolute_difference_in_changes_between_members_as_percent_of_their_mean_size": null}, "optB88-vdW against rev-vdW-DF2": {"on_each_member's_sign": {"agree": 1, "disagree": 0, "too_close_to_tell": 4}, "on_each_pair's_order": {"agree": 4, "disagree": 0, "too_close_to_tell": 6}, "mean_difference": 0.0, "mean_absolute_difference_as_percent_of_the_mean_size": null, "mean_absolute_difference_in_changes_between_members_as_percent_of_their_mean_size": null}, "RPBE against rev-vdW-DF2": {"on_each_member's_sign": {"agree": 0, "disagree": 0, "too_close_to_tell": 5}, "on_each_pair's_order": {"agree": 0, "disagree": 0, "too_close_to_tell": 10}, "mean_difference": -10.0, "mean_absolute_difference_as_percent_of_the_mean_size": null, "mean_absolute_difference_in_changes_between_members_as_percent_of_their_mean_size": null}}}]}